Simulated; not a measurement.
{"formula": "NiTi2S4", "space_group": "Cm", "property": "plasma frequency and Fermi velocity", "method": {"name": "r²SCAN", "program": "The DFT code and BoltzTraP2 26.3.1", "known_error": "In our tests on 28 metals, its plasma frequencies missed the measured ones by 13% in the median and were mostly too high, most of all in the magnets Fe and FeSn, at 1.7 and 2.6 times the measured."}, "notes": ["BoltzTraP2 interpolated the bands from 1334 irreducible k-points. The sums over the Fermi surface are at 300 K, without spin–orbit coupling. The plasma frequency is Drude's, unscreened. All electrons are taken to have one mean free path λ, which isn't calculated. Correlations that make electrons heavier are left out."], "caution": "Some of these results are doubtful; see the notes after them.", "structure": {"cell": {"a": 12.891, "b": 3.496, "c": 5.985, "beta": 117.44}, "sites": [["Ni", "2a", 0, 0, 0], ["Ti", "2a", 0.1856, 0, 0.5095], ["Ti", "2a", 0.6737, 0, 0.0141], ["S", "2a", 0.0582, 0, 0.714], ["S", "2a", 0.3009, 0, 0.2953], ["S", "2a", 0.5552, 0, 0.2345], ["S", "2a", 0.805, 0, 0.8035]], "relaxed_in": "r²SCAN", "starting_structure": "a guess, made by putting other elements into another crystal's structure, and relaxing or resizing it with learned potentials"}, "values": {"plasma_frequency_eV": 0.63, "rms_fermi_velocity_1e5_m_per_s": 1.97, "resistivity_times_mean_free_path_1e-16_ohm_m2": 277, "lowest_plasma_frequency_eV": 0.45, "highest_plasma_frequency_eV": 0.76, "resistivity_times_mean_free_path_along_best_axis_1e-16_ohm_m2": 206, "resistivity_times_mean_free_path_along_worst_axis_1e-16_ohm_m2": 427}, "ground_state": {"method": "r²SCAN", "program": "dft", "energy_above_hull_meV_per_atom": 0, "magnetic_order": "none"}, "notes_on_the_results": {"notes": ["The plasma frequency is 0.76 eV at 9° from c, 0.64 along b and 0.45 at 9° from the normal to the bc plane, with a root mean square of 0.63. On their own k-mesh, these sums have 0.067 states per eV and atom at the Fermi level.", "The resistivity times λ is 206 × 10⁻¹⁶ Ω m² at 5° from c, 276 along b and 427 at 5° from the normal to the bc plane, with a harmonic mean of 277.", "In this method it has few carriers, whose number rests on a slight overlap of the bands, so these figures are only rough.", "The remaining notes are on the crystal's structure and ground state.", "The ground state's bands, in r²SCAN, touch or overlap only slightly, and that functional can close a real gap."]}, "run_times": {"this_property": ["r²SCAN single point with band energies, 5 runs (7 atoms, 384 k-points): from 9 s (bands at 176 k-points) to 23 s (bands at 1,334 k-points) on 16 vCPUs (AMD EPYC), summing to 74 s.", "BoltzTraP2, band interpolation and Boltzmann transport, 3 runs (7 atoms, 6 bands): from 3 s (176 irreducible k-points) to 9 s (1,334 irreducible k-points) on 4 vCPUs (AMD EPYC), summing to 15 s.", "Together these used 21 vCPU-minutes."]}}